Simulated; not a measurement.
{"formula": "ZrAgSn", "space_group": "P6_3mc", "property": "orbital make-up of the electronic states", "method": {"name": "r²SCAN, with Löwdin's projections of the states", "program": "our DFT code", "known_error": "In our tests on 61 crystals, our DFT code and VASP agreed within 0.05 eV on a centre and 1 point on a share nine times in ten, but another choice of orbitals often changes a share by 10 to 60% of itself, and typically moves a centre by 0.1 eV, or by 0.3 for an early metal's d and 0.7 for a metal's p."}, "notes": ["Our DFT code projects the states on free atoms' orbitals, made orthogonal by Löwdin's method, and our own script averages over energy, so counts and shares are approximate.", "A shell's centre is the mean energy of the middle 80% of its filled states, over all its element's atoms, and its marks are the means around their 10% and 90% points. Its count includes its share of the bonds, so a formally empty shell has one too.", "Energies are from the Fermi level, and states are counted down to −12 eV, or −17 for Zr 4d, Sn 5s and Sn 5p. A shell may have gaps between its marks, so its centre is a mean and needn't be a level. Weight in a distant band can pull a mark far out, and the centre too.", "Densities of states are of both spins, and are converged to about 5%, except beside narrow peaks and in dips. Those at the Fermi level are averaged over about 0.1 eV, so beside a steep edge they take in its tail.", "The rest of the states lies in shells that aren't named, such as most elements' outer s, or in no orbital, as between the atoms. Most metals' empty p shells aren't projected on, so their neighbours' counts and shares take in part of that weight.", "These states are calculated without spin–orbit coupling, which would split Sn 5p."], "caution": "The crystal's structure or ground state is in some doubt; see the notes after the results.", "structure": {"cell": {"a": 4.69, "c": 6.524}, "sites": [["Zr", "2a", 0, 0, 0], ["Ag", "2b", "1/3", "2/3", 0.2208], ["Sn", "2b", "1/3", "2/3", 0.7586]], "relaxed_in": "r²SCAN", "starting_structure": "a guess, made by putting other elements into a known structure and scaling its cell"}, "values": {"filled_shells": {"Zr 4d": {"electrons_per_atom": 3.2, "centre_eV": -2.14, "lower_mark_eV": -6.2, "upper_mark_eV": -0.4}, "Ag 4d": {"electrons_per_atom": 9.7, "centre_eV": -5.85, "lower_mark_eV": -6.4, "upper_mark_eV": -4.6}, "Sn 5s": {"electrons_per_atom": 1.4, "centre_eV": -8.44, "lower_mark_eV": -9.6, "upper_mark_eV": -4.0}, "Sn 5p": {"electrons_per_atom": 3.2, "centre_eV": -3.33, "lower_mark_eV": -6.3, "upper_mark_eV": -1.2}}, "states_at_the_fermi_level_per_eV_per_atom": 0.34, "mean_states_per_eV_per_atom_in_ranges_from_the_fermi_level": {"−1.5 to 0 eV": 0.51, "−0.3 to 0 eV": 0.32, "0 to 0.3 eV": 0.35, "0 to 1.5 eV": 0.74}, "shares_at_the_fermi_level_percent": {"Zr 4d": 77, "Sn 5p": 8, "Ag 4d": 5, "Sn 5s": 1, "the rest": 10}, "states_at_the_fermi_level_per_eV_per_atom_of_its_element": {"Zr 4d": 0.78, "Ag 4d": 0.046, "Sn 5s": 0.009, "Sn 5p": 0.083}}, "ground_state": {"method": "r²SCAN", "program": "our DFT code", "energy_above_hull_meV_per_atom": 96, "magnetic_order": "none"}, "notes_on_the_results": {"notes": ["Within 1.5 eV of the Fermi level the density of states, per eV and atom and averaged over about 0.1 eV, is highest (1.05) at +0.75 eV. Within 1.5 eV of the Fermi level it is lowest (0.29) at −0.40 eV.", "The remaining notes are on the crystal's structure and ground state.", "Another structure of this formula, one built by analogy with a form of ZrCuSn, in space group Pnma, lies 6 meV per atom below the crystal."]}, "run_times": {"this_property": ["Our DFT code, r²SCAN single point with density of states (6 atoms, 486 k-points, 2,560-point k-mesh for the density of states): 2.1 min on 4 vCPUs (Intel Xeon)."]}}